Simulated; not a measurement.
{"material": "amorphous Si₅₅Ta₄₅ oxynitride with 8% N", "family": "silicate, aluminate and oxynitride glasses", "design": {"Al": 0, "Mg": 0, "Sr": 0, "La": 0, "Y": 0, "Sc": 0, "Ta": 45, "Ti": 0, "nitrogen": 8}, "nominal_atomic_percent": {"Si": 17.52, "Ta": 14.33, "O": 62.7, "N": 5.45}, "method": "One small cell of this glass, which a learned potential quenched from the melt. r²SCAN in the DFT code relaxed the atoms without spin, in a cell whose volume the potential had set, and HSE06 was run on the result. A gap lies between a cell's highest filled and lowest empty levels at Γ, so tail and defect states count. The formation energy is from the elements' crystals and O₂ and N₂ molecules, with no correction. The quench is many orders of magnitude faster than any real melt's, and the glass has no hydrogen or pores, so a deposited film may be denser or lighter. This composition may crystallise, unmix or lose nitrogen when it is really melted.", "check_against_measurements": "None of these values has been checked against measurements.", "atoms_in_the_cell": {"N": 4, "O": 52, "Si": 14, "Ta": 12}, "shows_crystalline_order": false, "formation_energy_ev_per_atom": -2.754, "r2scan_gap_ev": 3.169, "hse06_gap_ev": 4.108, "relaxation": {"converged": true, "steps": 13, "energy_change_ev": -0.32, "largest_force_left_ev_per_angstrom": 0.071}, "structure_from_the_learned_potential": {"cubic_cell_side_angstrom": 10.833, "positions_angstrom": {"N": [[2.564, 4.446, 6.983], [2.78, 5.212, 3.605], [10.377, 5.961, 7.578], [5.238, 0.616, 6.508]], "O": [[10.682, 2.69, 8.01], [6.976, 6.635, 6.908], [0.047, 4.002, 5.538], [4.428, 2.884, 7.977], [4.135, 9.364, 1.087], [2.866, 2.841, 4.16], [3.703, 6.859, 1.493], [7.806, 9.409, 9.8], [0.31, 0.395, 6.809], [6.101, 7.632, 0.621], [3.405, 8.977, 7.481], [6.377, 2.387, 2.964], [6.326, 9.043, 7.866], [6.923, 6.418, 9.278], [3.456, 4.352, 9.859], [1.518, 7.83, 8.887], [10.749, 9.294, 0.176], [7.822, 5.178, 1.09], [4.005, 7.736, 9.812], [1.366, 0.38, 1.112], [0.592, 3.611, 2.994], [3.339, 1.775, 10.434], [4.79, 5.523, 7.951], [7.532, 2.184, 5.941], [5.206, 3.206, 0.736], [6.651, 1.333, 8.906], [9.102, 8.522, 7.071], [5.567, 8.591, 5.237], [0.295, 6.743, 0.496], [1.211, 10.2, 4.509], [0.597, 0.55, 9.434], [9.496, 0.745, 0.331], [0.534, 8.429, 2.571], [2.68, 3.552, 1.44], [6.837, 1.032, 0.712], [8.935, 3.337, 3.802], [6.932, 4.025, 7.836], [9.056, 0.663, 8.48], [10.677, 1.588, 4.481], [2.85, 10.044, 9.784], [9.5, 10.117, 5.049], [7.134, 5.111, 4.59], [8.957, 7.849, 1.527], [5.737, 7.019, 3.178], [4.437, 0.964, 1.835], [0.979, 4.841, 9.325], [5.286, 3.412, 5.469], [0.091, 7.917, 5.106], [4.578, 6.016, 5.185], [9.136, 7.203, 9.695], [2.643, 8.099, 4.076], [8.259, 7.773, 4.72]], "Si": [[2.918, 8.636, 8.996], [4.508, 7.889, 0.517], [9.463, 8.547, 5.474], [2.184, 3.75, 2.945], [10.553, 8.066, 1.23], [3.737, 4.309, 8.267], [6.398, 5.506, 7.999], [0.012, 0.2, 5.23], [0.116, 0.064, 0.078], [1.117, 8.649, 4.055], [10.475, 3.153, 4.225], [3.666, 3.262, 0.191], [10.575, 1.086, 8.165], [5.749, 1.889, 1.547]], "Ta": [[7.167, 3.228, 4.444], [6.587, 6.918, 4.879], [3.607, 4.282, 5.273], [0.211, 6.535, 9.326], [7.781, 6.78, 0.414], [0.518, 4.363, 7.381], [3.173, 0.158, 0.591], [6.07, 2.164, 7.308], [5.011, 9.629, 6.682], [7.913, 0.426, 10.047], [7.861, 8.038, 8.366], [3.819, 6.796, 3.399]]}}, "structure_relaxed_by_dft": {"cubic_cell_side_angstrom": 10.833, "positions_angstrom": {"N": [[2.593, 4.405, 6.984], [2.823, 5.125, 3.579], [10.393, 5.937, 7.56], [5.267, 0.626, 6.509]], "O": [[10.566, 2.756, 8.027], [6.942, 6.685, 6.931], [0.17, 3.948, 5.487], [4.483, 2.893, 7.994], [4.001, 9.344, 1.157], [2.83, 2.801, 4.196], [3.669, 6.834, 1.53], [7.845, 9.356, 9.858], [0.319, 0.47, 6.825], [6.036, 7.706, 0.638], [3.441, 9.048, 7.532], [6.43, 2.334, 2.962], [6.357, 9.12, 7.938], [6.899, 6.443, 9.292], [3.513, 4.318, 9.887], [1.508, 7.859, 8.802], [10.775, 9.351, 0.131], [7.76, 5.31, 1.065], [3.94, 7.754, 9.857], [1.338, 0.441, 1.148], [0.608, 3.534, 2.916], [3.415, 1.717, 10.386], [4.768, 5.552, 7.991], [7.546, 2.221, 5.918], [5.268, 3.145, 0.727], [6.711, 1.347, 8.896], [9.084, 8.458, 7.052], [5.54, 8.589, 5.277], [0.35, 6.808, 0.434], [1.199, 10.176, 4.562], [0.611, 0.693, 9.467], [9.474, 0.754, 0.33], [0.547, 8.505, 2.53], [2.735, 3.426, 1.433], [6.796, 0.922, 0.698], [8.97, 3.378, 3.82], [6.917, 4.059, 7.795], [9.082, 0.601, 8.506], [10.65, 1.546, 4.443], [2.765, 10.043, 9.84], [9.494, 10.112, 5.111], [7.117, 5.124, 4.646], [9.002, 7.875, 1.491], [5.712, 7.016, 3.175], [4.411, 0.968, 1.857], [1.084, 4.868, 9.278], [5.298, 3.384, 5.414], [0.026, 7.887, 5.039], [4.565, 6.004, 5.167], [9.144, 7.178, 9.669], [2.582, 8.045, 4.102], [8.204, 7.799, 4.681]], "Si": [[2.891, 8.664, 9.007], [4.439, 7.901, 0.565], [9.424, 8.528, 5.444], [2.214, 3.667, 2.927], [10.583, 8.105, 1.174], [3.753, 4.308, 8.282], [6.382, 5.527, 8.006], [0.005, 0.202, 5.261], [0.12, 0.124, 0.075], [1.078, 8.647, 4.04], [10.523, 3.128, 4.187], [3.734, 3.189, 0.179], [10.564, 1.149, 8.18], [5.765, 1.828, 1.567]], "Ta": [[7.194, 3.248, 4.427], [6.533, 6.919, 4.843], [3.623, 4.22, 5.287], [0.262, 6.515, 9.286], [7.747, 6.897, 0.404], [0.526, 4.361, 7.351], [3.139, 0.166, 0.62], [6.096, 2.161, 7.314], [5.05, 9.645, 6.73], [7.925, 0.387, 10.05], [7.858, 7.999, 8.365], [3.766, 6.752, 3.421]]}}, "run_times": ["a learned potential's quench at 7 K/ps in LAMMPS, 4 melts to a run, 4 runs (399 to 402 atoms): 2,435 to 2,527 s each on 4 vCPUs (Intel Xeon).", "a learned potential's quench of 6 small cells in LAMMPS (82 atoms): 142 s on 4 vCPUs (Intel Xeon).", "r²SCAN relaxation, 6 runs (78 to 82 atoms): 58 to 104 s each on 16 vCPUs (Intel Xeon).", "r²SCAN single point, 6 runs (78 to 82 atoms): 7 to 13 s each on 16 vCPUs (Intel Xeon).", "HSE06 single point, 6 runs (78 to 82 atoms): 18 to 41 s each on 16 vCPUs (Intel Xeon)."]}